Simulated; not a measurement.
{"material": "I-42d SiO₂(110) on P4₂/nmc ZrO₂(001)", "family": "junctions of semiconductors and insulators", "design": {"substrate": "ZrO2 P4_2/nmc", "film": "SiO2 I-42d", "fit": 1}, "method": "One abrupt interface between two stoichiometric slabs in vacuum, at 0 K, with the film strained to the substrate. Indices are on the axes of each space group's standard setting. Each crystal was relaxed beforehand in r²SCAN+rVV10 in VASP. The learned potential PET-MAD ranked its faces and endings, and with D3 chose the arrangement, and but for magnetic metals and some other magnets set the film's thinning and inner displacements and each slab's far face, which DFT holds as they are. r²SCAN+rVV10 in our DFT code (PAW, 480 eV, dipole correction) relaxed up to 6 Å on each side of the interface, and the same atoms of each slab alone, for up to three pairs of endings. The values are those of the pair with the highest work of separation less the cost of its two cuts, which is the potential's less what the bare slabs gain in DFT. Band edges are those of the unstrained bulk crystals in HSE06, plus any spin–orbit shift from r²SCAN in VASP, lined up by the atoms' potentials in each slab's middle, and followed to the interface along any field there.", "check_against_measurements": {"summary": "The valence offsets were compared with published measurements on 103 pairs, whatever face was measured, and the conduction offsets on 40, many of them derived from measured gaps. They were 0.91 and 0.93 eV off (root mean square). Half of the valence offsets were within 0.38 eV, but 19 missed by over 1 eV, and the worst by 3.9 eV. Sorted afterwards, those with a face that is said to be made neutral by a partly filled plane, or with a warning of a field, did no better than predicting no change, and those with a gap of over 6 eV were about 1.2 eV off. The work and the dipole are unchecked. About a fifth of the library was added after this comparison: most of its magnets, ordered alloys and semimetals, every crystal of over 24 atoms, and those with Pr, Nd or a noble gas.", "properties": {"valence offset": {"bar": "missed, with a mean error in a change of 0.92 eV, against a bar of 0.35 and 1.76 for predicting no change", "least_change_taken_as_resolved": "0.95 eV"}, "conduction offset": {"bar": "missed, with a mean error in a change of 0.70 eV, against a bar of 0.35 and 1.42 for predicting no change", "least_change_taken_as_resolved": "0.95 eV"}}}, "known_limit": "Our DFT code often warns that a k-mesh, which is shifted off Γ, lacks the crystal's symmetry. For 107 bulk crystals with that warning, the HSE06 gaps were within 0.1 eV of VASP's. Its effect on the slabs is untested.", "warnings": ["Nothing tests how far the two crystals would react in time, or whether this interface could be grown. Other faces, endings or oxygen contents can give very different values."], "substrate": {"formula": "ZrO2", "space_group": "P4_2/nmc", "lattice_lengths_A": [3.596, 3.596, 5.201], "face": "(001)", "cells_in_the_ending": 1, "outer_planes_before_relaxing": "O, Zr at 1.0 Å, O at 2.1 Å, O at 2.6 Å", "on_the_relaxed_bare_face": "each element's outermost atom lies at a depth of 0.0 Å for O and 0.9 Å for Zr", "hse06_gap_eV": 5.69, "r2scan_rvv10_gap_without_spin_orbit_coupling_eV": 4.58, "spin_orbit_coupling_included": true, "bare_ionisation_energy_eV": 8.9, "bare_electron_affinity_eV": 3.2}, "film": {"formula": "SiO2", "space_group": "I-42d", "lattice_lengths_A": [4.886, 4.886, 7.298], "face": "(110)", "cells_in_the_ending": 1, "outer_planes_before_relaxing": "O, Si at 0.5 Å, O at 1.0 Å, O at 1.7 Å", "on_the_relaxed_bare_face": "each element's outermost atom lies at a depth of 0.0 Å for O and 0.8 Å for Si", "note": "The lattice lengths are the unstrained crystal's, and the bare levels the strained film's.", "hse06_gap_eV": 7.83, "r2scan_rvv10_gap_without_spin_orbit_coupling_eV": 6.53, "spin_orbit_coupling_included": false, "bare_ionisation_energy_eV": 11.19, "bare_electron_affinity_eV": 3.36}, "fit": "1 cell of SiO₂(110) on 2 of ZrO₂(001), with [1-1-1] along [110], in 25.9 Å² and 75 atoms; the film is strained by +4.1% and −1.5% in the plane and −0.1% along its normal", "values": {"valence_offset_eV": -0.8, "conduction_offset_eV": 1.34, "work_of_separation_J_per_m2": 2.95, "shortest_distance_across_A": 1.64, "interface_dipole_eV": 1.49, "alignment": "straddling (type I), with the lower conduction edge in ZrO₂ and the higher valence edge in ZrO₂"}, "standard_errors": {}, "definitions": {"valence_offset_eV": "The film's valence edge less the substrate's.", "conduction_offset_eV": "The film's conduction edge less the substrate's.", "work_of_separation_J_per_m2": "The energy to part the interface into two relaxed slabs, with the film still strained.", "shortest_distance_across_A": "The shortest distance between an atom of the substrate and one of the film.", "interface_dipole_eV": "How far joining raises the film's levels against the substrate's, from where a common vacuum level puts them."}, "search": ["the learned potential PET-MAD, with D3's dispersion, relaxed 32 placings, and has a work of separation of 2.94 J/m² for this one", "ZrO₂ ends, before relaxing and in one cell of its face, in O, Zr at 1.0 Å, O at 2.1 Å, O at 2.6 Å", "SiO₂ ends, before relaxing and in one cell of its face, in O, Si at 0.5 Å, O at 1.0 Å, O at 1.7 Å"], "other_endings": [], "bonding": "shortest distance across 1.64 Å (Si–O, the film's atom first); contacts within 1.17 times their covalent radii and 0.7 Å of both atoms' shortest: Si–O 3.9 per nm² at 1.64 Å, O–Zr 7.7 per nm² at 2.18–2.30 Å", "structure": {"cell_A": [[3.596, 3.596, 0.0], [-3.596, 3.596, 0.0], [0.0, 0.0, 50.4]], "symbols": "O Zr O O Zr O O Zr O O Zr O O Zr O O Zr O O Zr O O Zr O O Zr O O Zr O O Zr O O Zr O O Zr O O Zr O O Si O O Si O O Si O O Si O O Si O O Si O O Si O O Si O O Si O O Si O O Si O", "substrate_atoms": 42, "positions_from_the_learned_potential_A": [[-1.82, 3.6, 6.81], [1.78, 1.8, 7.76], [-0.02, 1.81, 8.7], [-1.81, 3.6, 9.43], [3.58, 3.6, 10.4], [-0.01, 1.8, 11.41], [-1.8, 3.6, 12.01], [1.8, 1.8, 13.02], [-0.0, 1.8, 14.06], [-1.8, 3.6, 14.58], [0.0, 0.0, 15.62], [-0.0, 1.8, 16.66], [-1.8, 3.6, 17.18], [1.8, 1.8, 18.22], [0.01, 1.69, 19.25], [-1.7, 3.56, 19.9], [3.55, 3.56, 20.72], [0.36, 1.64, 21.85], [-1.27, 3.49, 22.81], [-1.47, 5.45, 23.4], [0.22, 1.61, 24.57], [1.78, 3.6, 6.81], [1.78, 5.4, 7.76], [-0.02, 5.4, 8.7], [1.78, 3.6, 9.43], [-0.02, 3.6, 10.4], [-0.01, 5.4, 11.41], [1.8, 3.6, 12.01], [1.8, 5.39, 13.02], [-0.0, 5.39, 14.06], [1.8, 3.6, 14.58], [-0.0, 3.6, 15.62], [-0.0, 5.39, 16.66], [1.8, 3.6, 17.18], [1.8, 5.39, 18.22], [-0.0, 5.53, 19.2], [1.72, 3.6, 19.75], [0.04, 3.47, 20.97], [0.18, 5.4, 21.81], [1.98, 3.59, 22.31], [1.92, 5.21, 23.57], [0.21, 5.63, 24.4], [2.84, 3.69, 43.59], [0.29, 6.56, 42.77], [-1.79, 3.4, 42.48], [0.03, 5.25, 41.88], [-1.17, 4.32, 41.3], [1.19, 1.6, 40.74], [-0.56, 3.44, 40.1], [0.66, 2.54, 39.55], [1.9, 3.44, 39.04], [0.09, 1.65, 38.32], [2.44, 4.36, 37.82], [1.19, 5.24, 37.3], [2.99, 3.44, 36.6], [0.64, 6.15, 36.09], [-1.71, 3.45, 35.58], [0.09, 5.25, 34.87], [-1.16, 4.36, 34.37], [1.19, 1.65, 33.85], [-0.61, 3.44, 33.15], [0.64, 2.56, 32.64], [1.89, 3.45, 32.13], [0.09, 1.65, 31.42], [2.44, 4.36, 30.91], [1.22, 5.27, 30.39], [2.97, 3.42, 29.71], [0.63, 6.16, 29.18], [-1.78, 3.52, 28.64], [0.12, 5.21, 27.98], [-1.19, 4.43, 27.45], [1.25, 1.87, 27.0], [-0.73, 3.47, 26.22], [0.6, 2.68, 25.75], [1.71, 3.51, 24.93]], "relaxed_positions_A": [[-1.82, 3.6, 6.81], [1.78, 1.8, 7.76], [-0.02, 1.81, 8.7], [-1.81, 3.6, 9.43], [3.58, 3.6, 10.4], [-0.01, 1.8, 11.41], [-1.8, 3.6, 12.01], [1.8, 1.8, 13.02], [0.0, 1.8, 14.06], [-1.8, 3.6, 14.58], [0.0, 0.0, 15.62], [0.0, 1.8, 16.66], [-1.8, 3.6, 17.18], [1.8, 1.8, 18.22], [0.01, 1.68, 19.26], [-1.7, 3.55, 19.9], [3.55, 3.56, 20.72], [0.39, 1.65, 21.84], [-1.28, 3.49, 22.81], [-1.48, 5.46, 23.39], [0.21, 1.61, 24.56], [1.78, 3.6, 6.81], [1.78, 5.4, 7.76], [-0.02, 5.4, 8.7], [1.78, 3.6, 9.43], [-0.02, 3.6, 10.4], [-0.01, 5.4, 11.41], [1.8, 3.6, 12.01], [1.8, 5.39, 13.02], [0.0, 5.39, 14.06], [1.8, 3.6, 14.58], [0.0, 3.6, 15.62], [0.0, 5.39, 16.66], [1.8, 3.6, 17.18], [1.8, 5.39, 18.22], [-0.01, 5.52, 19.21], [1.72, 3.6, 19.75], [0.05, 3.48, 20.97], [0.18, 5.4, 21.83], [1.98, 3.61, 22.31], [1.89, 5.22, 23.58], [0.19, 5.62, 24.42], [2.84, 3.68, 43.57], [0.28, 6.56, 42.75], [-1.79, 3.39, 42.46], [0.02, 5.24, 41.86], [-1.17, 4.31, 41.29], [1.19, 1.59, 40.72], [-0.56, 3.43, 40.09], [0.65, 2.53, 39.53], [1.9, 3.43, 39.02], [0.08, 1.65, 38.31], [2.43, 4.35, 37.8], [1.18, 5.23, 37.29], [2.98, 3.44, 36.59], [0.63, 6.15, 36.08], [-1.72, 3.44, 35.57], [0.08, 5.24, 34.86], [-1.16, 4.35, 34.35], [1.18, 1.64, 33.84], [-0.62, 3.44, 33.14], [0.63, 2.55, 32.63], [1.88, 3.44, 32.12], [0.08, 1.65, 31.41], [2.43, 4.35, 30.9], [1.21, 5.27, 30.39], [2.96, 3.42, 29.69], [0.63, 6.15, 29.17], [-1.79, 3.52, 28.64], [0.12, 5.2, 27.97], [-1.2, 4.43, 27.45], [1.25, 1.87, 27.0], [-0.74, 3.46, 26.22], [0.6, 2.67, 25.74], [1.7, 3.51, 24.93]], "largest_force_eV_per_A": 0.076}, "run_times": ["structure search with the learned potential PET-MAD and D3 (75 atoms): 239 s on 16 vCPUs (AMD EPYC).", "r²SCAN+rVV10 potentials and edges of a bulk crystal in our DFT code, 2 runs (6 atoms): 4 to 6 s each on 16 vCPUs (AMD EPYC).", "HSE06 band edges of a bulk crystal in our DFT code, 2 runs (6 atoms): 6 to 8 s each on 16 vCPUs (AMD EPYC).", "r²SCAN+rVV10 relaxation of a slab in our DFT code, 3 runs (33 to 75 atoms): 39 to 181 s each on 16 vCPUs (AMD EPYC, Intel Xeon).", "r²SCAN+rVV10 single point of a slab in our DFT code, 3 runs (33 to 75 atoms): 12 to 60 s each on 16 vCPUs (AMD EPYC, Intel Xeon)."]}